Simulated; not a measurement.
{"material": "amorphous Ge₂₃Sb₁₅Se₄₃.₄S₁₈.₆", "family": "chalcogenide glasses", "design": {"Ge": 23, "As": 0, "Sb": 15, "Si": 0, "Ga": 0, "chalcogens": {"Se": 70, "S": 30}}, "nominal_atomic_percent": {"Ge": 23, "Sb": 15, "Se": 43.4, "S": 18.6}, "method": "One small cell of this glass, which a learned potential quenched from the melt. r²SCAN-D3 in the DFT code relaxed the atoms without spin, in a cell whose volume the potential had set, and HSE06 was run on the result. A gap lies between a cell's highest filled and lowest empty levels at Γ. The gap without tail states leaves about four orbitals per hundred atoms out of each band. The formation energy is from the elements' crystals, with no correction. The quench is many orders of magnitude faster than any real melt's, and the glass has no hydrogen or pores, so a deposited film may be denser or lighter. This composition may crystallise or unmix when it is really melted. In tests r²SCAN-D3 lowered the potential's resting cells by 20 to 75 meV/atom, so the potential's structures are approximate.", "check_against_measurements": "None of these values has been checked against measurements.", "atoms_in_the_cell": {"Ge": 19, "S": 15, "Sb": 12, "Se": 35}, "shows_crystalline_order": false, "formation_energy_ev_per_atom": -0.217, "r2scan_gap_ev": 0.967, "r2scan_gap_without_tail_states_ev": 1.783, "hse06_gap_ev": 1.338, "hse06_gap_without_tail_states_ev": 2.297, "relaxation": {"converged": true, "steps": 16, "energy_change_ev": -2.137, "largest_force_left_ev_per_angstrom": 0.056}, "structure_from_the_learned_potential": {"cubic_cell_side_angstrom": 13.426, "positions_angstrom": {"Ge": [[11.452, 12.576, 7.937], [1.21, 11.539, 2.074], [3.231, 7.992, 11.411], [9.394, 7.254, 9.853], [1.107, 12.513, 5.731], [9.894, 4.47, 4.666], [4.313, 6.537, 3.317], [10.891, 6.578, 12.592], [1.515, 5.54, 9.088], [2.576, 11.261, 12.667], [6.312, 3.705, 4.457], [11.631, 5.351, 7.606], [7.023, 11.563, 5.41], [11.804, 2.272, 9.556], [12.406, 4.6, 1.859], [8.354, 10.154, 7.8], [5.701, 6.821, 12.972], [4.357, 3.801, 8.977], [3.79, 11.449, 7.28]], "S": [[5.122, 8.949, 12.052], [2.859, 4.403, 7.504], [7.177, 11.822, 12.046], [3.309, 11.077, 9.554], [10.621, 11.123, 12.611], [3.086, 10.361, 1.507], [10.577, 7.632, 1.102], [11.485, 4.473, 9.685], [11.703, 3.878, 5.89], [0.715, 12.423, 0.096], [2.761, 7.953, 4.055], [0.192, 2.885, 2.575], [0.304, 1.988, 8.483], [9.368, 6.606, 4.359], [13.08, 6.185, 3.286]], "Sb": [[7.725, 3.52, 9.419], [1.24, 4.45, 4.155], [5.221, 0.926, 10.587], [6.315, 12.658, 2.334], [8.373, 9.794, 12.725], [10.45, 11.86, 1.596], [4.677, 1.704, 2.336], [8.73, 6.258, 2.01], [9.189, 13.22, 11.833], [1.398, 9.653, 9.056], [1.632, 8.174, 1.881], [1.042, 0.654, 10.425]], "Se": [[13.181, 9.819, 2.73], [5.96, 5.451, 9.527], [9.565, 6.549, 7.583], [1.201, 9.152, 11.925], [8.113, 9.451, 5.542], [6.71, 3.32, 2.148], [3.234, 7.556, 9.033], [3.085, 4.769, 2.298], [2.619, 0.214, 7.147], [0.101, 6.72, 7.382], [8.823, 5.758, 11.68], [5.593, 5.847, 5.195], [8.377, 10.273, 1.897], [10.128, 3.846, 2.259], [12.701, 5.072, 12.978], [1.681, 10.234, 6.224], [7.142, 2.317, 11.662], [9.234, 0.605, 0.853], [1.738, 13.301, 3.551], [11.416, 8.065, 10.814], [3.344, 6.006, 12.63], [10.641, 10.376, 8.297], [13.056, 11.989, 9.642], [7.039, 12.154, 7.731], [10.048, 1.03, 8.511], [3.432, 2.803, 10.939], [7.533, 8.756, 9.545], [8.06, 13.268, 4.144], [4.657, 2.045, 4.881], [5.017, 11.346, 4.198], [12.324, 1.461, 11.718], [5.791, 7.754, 1.926], [12.212, 13.019, 5.751], [8.224, 3.204, 5.786], [5.799, 1.998, 8.161]]}}, "structure_relaxed_by_dft": {"cubic_cell_side_angstrom": 13.426, "positions_angstrom": {"Ge": [[11.534, 12.465, 7.871], [1.377, 11.587, 2.038], [3.192, 8.016, 11.34], [9.404, 7.372, 9.771], [1.136, 12.474, 5.782], [9.734, 4.372, 4.509], [4.575, 6.559, 3.451], [10.837, 6.632, 12.537], [1.405, 5.5, 9.325], [2.85, 11.342, 12.66], [6.111, 3.589, 4.495], [11.542, 5.328, 7.533], [6.981, 11.617, 5.311], [11.853, 2.201, 9.413], [12.511, 4.696, 1.861], [8.47, 10.127, 7.595], [5.516, 6.535, 12.79], [4.25, 3.51, 9.364], [3.814, 11.283, 7.253]], "S": [[5.199, 8.727, 11.919], [2.81, 4.224, 7.9], [7.278, 11.93, 11.909], [3.205, 11.003, 9.517], [10.668, 11.311, 12.909], [3.238, 10.394, 1.507], [10.311, 7.618, 1.021], [11.149, 4.3, 9.49], [11.587, 4.013, 5.703], [1.066, 12.66, 0.148], [3.02, 8.0, 4.147], [0.513, 3.053, 2.331], [0.226, 2.063, 8.164], [9.028, 6.44, 4.097], [13.25, 6.301, 3.262]], "Sb": [[7.54, 3.146, 9.436], [1.523, 4.538, 4.043], [5.075, 1.076, 12.218], [6.152, 12.68, 2.194], [8.56, 9.989, 12.761], [10.159, 11.991, 1.942], [4.575, 1.707, 1.957], [8.424, 6.067, 1.728], [9.177, 0.066, 11.97], [1.226, 9.689, 9.034], [1.792, 8.176, 1.986], [1.245, 0.687, 9.915]], "Se": [[13.351, 9.867, 2.728], [5.965, 5.178, 9.643], [9.534, 6.624, 7.514], [1.308, 9.409, 11.928], [7.939, 9.444, 5.394], [6.634, 3.36, 2.162], [3.04, 7.494, 9.01], [3.325, 4.957, 2.249], [2.659, 0.161, 7.181], [0.133, 6.486, 7.383], [8.748, 5.897, 11.565], [5.613, 5.773, 5.376], [8.285, 10.217, 1.946], [10.368, 3.662, 2.283], [12.645, 5.138, 12.942], [1.587, 10.202, 6.214], [7.368, 2.384, 12.002], [9.003, 0.7, 1.024], [1.735, 13.301, 3.61], [11.416, 8.166, 10.788], [3.037, 6.13, 12.657], [10.831, 10.199, 7.784], [13.038, 12.01, 9.645], [7.268, 12.17, 7.633], [10.078, 0.835, 8.474], [3.354, 2.929, 11.504], [7.637, 8.927, 9.473], [8.028, 13.264, 3.961], [4.426, 2.092, 4.864], [4.907, 11.546, 4.275], [12.631, 1.598, 11.522], [6.104, 7.62, 1.906], [12.298, 13.11, 5.726], [8.156, 3.086, 5.677], [5.56, 1.709, 8.552]]}}, "run_times": ["a learned potential's quench at 0.5 K/ps in LAMMPS, 4 melts to a run, 4 runs (399 to 401 atoms): 5,970 to 8,384 s each on 4 vCPUs (AMD EPYC).", "a learned potential's quench of 6 small cells in LAMMPS (81 atoms): 233 s on 4 vCPUs (AMD EPYC).", "r²SCAN-D3 relaxation, 6 runs (79 to 81 atoms): 71 to 382 s each on 16 vCPUs (AMD EPYC).", "r²SCAN-D3 single point, 6 runs (79 to 81 atoms): 9 to 21 s each on 16 vCPUs (AMD EPYC, Intel Xeon).", "HSE06 single point, 6 runs (79 to 81 atoms): 26 to 41 s each on 16 vCPUs (AMD EPYC, Intel Xeon)."]}